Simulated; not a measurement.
{"material": "amorphous Si₇₈Sr₂₂ oxide", "family": "silicate, aluminate and oxynitride glasses", "design": {"Al": 0, "Mg": 0, "Sr": 22, "La": 0, "Y": 0, "Sc": 0, "Ta": 0, "Ti": 0, "nitrogen": 0}, "nominal_atomic_percent": {"Si": 28.06, "Sr": 7.91, "O": 64.03}, "method": "One small cell of this glass, which a learned potential quenched from the melt. r²SCAN in the DFT code relaxed the atoms without spin, in a cell whose volume the potential had set, and HSE06 was run on the result. A gap lies between a cell's highest filled and lowest empty levels at Γ, so tail and defect states count. The formation energy is from the elements' crystals and O₂ and N₂ molecules, with no correction. The quench is many orders of magnitude faster than any real melt's, and the glass has no hydrogen or pores, so a deposited film may be denser or lighter. This composition may crystallise or unmix when it is really melted.", "check_against_measurements": "None of these values has been checked against measurements.", "atoms_in_the_cell": {"O": 50, "Si": 22, "Sr": 6}, "shows_crystalline_order": false, "formation_energy_ev_per_atom": -3.002, "r2scan_gap_ev": 4.217, "hse06_gap_ev": 5.288, "relaxation": {"converged": true, "steps": 7, "energy_change_ev": -0.146, "largest_force_left_ev_per_angstrom": 0.037}, "structure_from_the_learned_potential": {"cubic_cell_side_angstrom": 10.588, "positions_angstrom": {"O": [[4.411, 7.427, 10.082], [9.57, 0.967, 7.496], [3.902, 8.502, 4.478], [2.724, 0.773, 6.471], [6.59, 0.851, 3.365], [3.534, 1.194, 8.981], [6.426, 3.125, 9.151], [1.769, 7.525, 9.658], [2.628, 1.283, 3.036], [8.736, 1.181, 4.958], [0.934, 1.067, 9.162], [10.093, 5.828, 5.027], [10.295, 8.013, 6.603], [4.061, 6.057, 3.43], [4.968, 2.192, 7.083], [10.23, 3.3, 8.719], [9.433, 9.81, 0.798], [6.867, 7.489, 0.577], [7.489, 5.701, 2.44], [2.648, 3.26, 7.693], [4.883, 1.925, 1.621], [9.105, 1.466, 10.143], [7.803, 3.654, 0.914], [5.508, 6.848, 5.72], [6.129, 7.644, 3.252], [2.398, 6.015, 1.158], [7.144, 10.441, 6.721], [3.339, 8.583, 7.839], [2.478, 2.189, 0.514], [0.547, 3.416, 4.829], [8.35, 5.024, 9.36], [3.254, 5.909, 8.271], [4.957, 9.86, 1.902], [0.246, 7.592, 1.216], [7.695, 3.246, 3.528], [7.577, 2.509, 6.854], [6.354, 6.969, 8.395], [9.808, 4.49, 2.661], [6.085, 4.669, 7.054], [3.305, 3.857, 2.215], [9.02, 1.337, 2.323], [1.556, 5.433, 3.576], [8.604, 8.09, 2.516], [2.271, 10.073, 0.129], [7.038, 0.565, 0.81], [0.316, 9.533, 3.043], [0.296, 5.413, 10.199], [8.001, 6.462, 6.447], [5.912, 5.256, 10.367], [10.251, 5.606, 7.6]], "Si": [[5.926, 6.876, 9.986], [6.244, 3.108, 7.502], [7.257, 7.283, 2.176], [9.618, 6.605, 6.396], [3.312, 2.223, 1.965], [2.846, 5.351, 2.613], [7.983, 1.64, 3.572], [0.123, 4.708, 4.008], [8.209, 4.282, 2.381], [9.924, 4.852, 9.0], [7.165, 4.213, 10.126], [3.261, 7.385, 8.883], [8.645, 0.633, 0.87], [6.475, 6.252, 6.907], [8.178, 1.012, 6.537], [10.062, 1.716, 8.884], [1.136, 6.651, 0.281], [4.881, 7.277, 4.22], [5.806, 0.566, 1.912], [2.329, 0.898, 10.065], [9.981, 8.794, 1.979], [3.365, 1.862, 7.461]], "Sr": [[4.824, 9.818, 6.325], [2.757, 9.346, 2.375], [0.794, 1.033, 4.564], [1.926, 5.033, 6.436], [1.077, 9.425, 7.883], [3.64, 4.113, 9.838]]}}, "structure_relaxed_by_dft": {"cubic_cell_side_angstrom": 10.588, "positions_angstrom": {"O": [[4.408, 7.418, 10.134], [9.563, 0.995, 7.466], [3.919, 8.483, 4.497], [2.767, 0.718, 6.474], [6.578, 0.933, 3.307], [3.515, 1.255, 8.996], [6.465, 3.096, 9.171], [1.78, 7.473, 9.724], [2.654, 1.223, 3.009], [8.725, 1.2, 4.93], [0.939, 1.085, 9.117], [10.049, 5.815, 5.038], [10.294, 8.013, 6.594], [4.043, 6.047, 3.449], [4.977, 2.202, 7.122], [10.262, 3.318, 8.698], [9.442, 9.832, 0.768], [6.859, 7.519, 0.571], [7.529, 5.728, 2.401], [2.629, 3.247, 7.603], [4.849, 1.946, 1.546], [9.116, 1.486, 10.115], [7.847, 3.684, 0.902], [5.493, 6.803, 5.735], [6.117, 7.621, 3.253], [2.335, 6.006, 1.241], [7.13, 10.493, 6.706], [3.299, 8.484, 7.863], [2.427, 2.196, 0.52], [0.508, 3.383, 4.82], [8.356, 5.022, 9.315], [3.272, 5.83, 8.361], [4.978, 9.885, 1.873], [0.186, 7.584, 1.22], [7.752, 3.285, 3.515], [7.596, 2.558, 6.833], [6.293, 7.013, 8.39], [9.849, 4.538, 2.645], [6.06, 4.671, 7.127], [3.251, 3.826, 2.296], [9.019, 1.337, 2.298], [1.557, 5.432, 3.676], [8.574, 8.161, 2.522], [2.255, 10.073, 0.07], [7.037, 0.595, 0.767], [0.325, 9.536, 3.024], [0.257, 5.406, 10.221], [7.999, 6.455, 6.502], [5.942, 5.258, 10.34], [10.29, 5.641, 7.612]], "Si": [[5.921, 6.886, 9.993], [6.262, 3.104, 7.518], [7.257, 7.309, 2.167], [9.613, 6.612, 6.401], [3.287, 2.212, 1.963], [2.813, 5.328, 2.672], [7.989, 1.666, 3.541], [0.108, 4.696, 4.04], [8.258, 4.314, 2.368], [9.939, 4.863, 8.981], [7.195, 4.217, 10.113], [3.26, 7.32, 8.942], [8.642, 0.65, 0.837], [6.467, 6.24, 6.932], [8.169, 1.046, 6.507], [10.074, 1.731, 8.847], [1.096, 6.623, 0.333], [4.881, 7.262, 4.232], [5.803, 0.605, 1.861], [2.308, 0.917, 10.061], [9.967, 8.828, 1.972], [3.358, 1.845, 7.445]], "Sr": [[4.835, 9.749, 6.399], [2.797, 9.319, 2.314], [0.831, 1.007, 4.534], [2.012, 5.104, 6.419], [1.061, 9.356, 8.007], [3.718, 3.958, 9.756]]}}, "run_times": ["a learned potential's quench at 7 K/ps in LAMMPS, 4 melts to a run, 4 runs (398 to 400 atoms): 2,778 to 3,917 s each on 4 vCPUs (AMD EPYC).", "a learned potential's quench of 6 small cells in LAMMPS (78 atoms): 212 s on 4 vCPUs (AMD EPYC).", "r²SCAN relaxation, 6 runs (78 to 81 atoms): 44 to 106 s each on 16 vCPUs (Intel Xeon).", "r²SCAN single point, 6 runs (78 to 81 atoms): 8 to 13 s each on 16 vCPUs (Intel Xeon).", "HSE06 single point, 6 runs (78 to 81 atoms): 23 to 31 s each on 16 vCPUs (Intel Xeon)."]}